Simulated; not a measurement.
{"material": "P6₃/mmc MoS₂(0001) on R-3c Al₂O₃(0001)", "family": "junctions of semiconductors and insulators", "design": {"substrate": "Al2O3", "film": "MoS2", "fit": 1}, "method": "One abrupt interface between two stoichiometric slabs in vacuum, at 0 K, with the film strained to the substrate. Indices are on the axes of each space group's standard setting. Each crystal was relaxed beforehand in r²SCAN+rVV10 in VASP. The learned potential PET-MAD ranked its faces and endings, and with D3 chose the arrangement, and but for magnetic metals and some other magnets set the film's thinning and inner displacements and each slab's far face, which DFT holds as they are. r²SCAN+rVV10 in our DFT code (PAW, 480 eV, dipole correction) relaxed up to 6 Å on each side of the interface, and the same atoms of each slab alone, for up to three pairs of endings. The values are those of the pair with the highest work of separation less the cost of its two cuts, which is the potential's less what the bare slabs gain in DFT. Band edges are those of the unstrained bulk crystals in HSE06, plus any spin–orbit shift from r²SCAN in VASP, lined up by the atoms' potentials in each slab's middle, and followed to the interface along any field there.", "check_against_measurements": {"summary": "The valence offsets were compared with published measurements on 103 pairs, whatever face was measured, and the conduction offsets on 40, many of them derived from measured gaps. They were 0.91 and 0.93 eV off (root mean square). Half of the valence offsets were within 0.38 eV, but 19 missed by over 1 eV, and the worst by 3.9 eV. Sorted afterwards, those with a face that is said to be made neutral by a partly filled plane, or with a warning of a field, did no better than predicting no change, and those with a gap of over 6 eV were about 1.2 eV off. The work and the dipole are unchecked. About a fifth of the library was added after this comparison: most of its magnets, ordered alloys and semimetals, every crystal of over 24 atoms, and those with Pr, Nd or a noble gas.", "properties": {"valence offset": {"bar": "missed, with a mean error in a change of 0.92 eV, against a bar of 0.35 and 1.76 for predicting no change", "least_change_taken_as_resolved": "0.95 eV"}, "conduction offset": {"bar": "missed, with a mean error in a change of 0.70 eV, against a bar of 0.35 and 1.42 for predicting no change", "least_change_taken_as_resolved": "0.95 eV"}}}, "known_limit": "Our DFT code often warns that a k-mesh, which is shifted off Γ, lacks the crystal's symmetry. For 107 bulk crystals with that warning, the HSE06 gaps were within 0.1 eV of VASP's. Its effect on the slabs is untested.", "warnings": ["Nothing tests how far the two crystals would react in time, or whether this interface could be grown. Other faces, endings or oxygen contents can give very different values."], "substrate": {"formula": "Al2O3", "space_group": "R-3c", "lattice_lengths_A": [4.749, 4.749, 12.952], "face": "(0001)", "cells_in_the_ending": 1, "outer_planes_before_relaxing": "Al, O₃ at 0.8 Å, Al at 1.7 Å, Al at 2.2 Å", "on_the_relaxed_bare_face": "each element's outermost atom lies at a depth of 0.0 Å for Al and 0.2 Å for O", "hse06_gap_eV": 8.2, "r2scan_rvv10_gap_without_spin_orbit_coupling_eV": 7.18, "spin_orbit_coupling_included": false, "bare_ionisation_energy_eV": 7.6, "bare_electron_affinity_eV": -0.59}, "film": {"formula": "MoS2", "space_group": "P6_3/mmc", "lattice_lengths_A": [3.175, 3.175, 12.402], "face": "(0001)", "cells_in_the_ending": 1, "outer_planes_before_relaxing": "S, Mo at 1.6 Å", "on_the_relaxed_bare_face": "each element's outermost atom lies at a depth of 0.0 Å for S and 1.6 Å for Mo", "note": "The lattice lengths are the unstrained crystal's, and the bare levels the strained film's.", "hse06_gap_eV": 1.45, "r2scan_rvv10_gap_without_spin_orbit_coupling_eV": 1.01, "spin_orbit_coupling_included": true, "bare_ionisation_energy_eV": 5.63, "bare_electron_affinity_eV": 4.18}, "fit": "7 cells of MoS₂(0001) on 3 of Al₂O₃(0001), with [1-540] along [10-10], in 58.6 Å² and 204 atoms; the film is strained by −2.1% and −2.1% in the plane and +1.5% along its normal", "values": {"valence_offset_eV": 1.37, "conduction_offset_eV": -5.38, "work_of_separation_J_per_m2": 0.47, "shortest_distance_across_A": 2.79, "interface_dipole_eV": -0.6, "alignment": "straddling (type I), with the lower conduction edge in MoS₂ and the higher valence edge in MoS₂"}, "standard_errors": {}, "definitions": {"valence_offset_eV": "The film's valence edge less the substrate's.", "conduction_offset_eV": "The film's conduction edge less the substrate's.", "work_of_separation_J_per_m2": "The energy to part the interface into two relaxed slabs, with the film still strained.", "shortest_distance_across_A": "The shortest distance between an atom of the substrate and one of the film.", "interface_dipole_eV": "How far joining raises the film's levels against the substrate's, from where a common vacuum level puts them."}, "search": ["the learned potential PET-MAD, with D3's dispersion, relaxed 32 placings, and has a work of separation of 0.68 J/m² for this one", "Al₂O₃ ends, before relaxing and in one cell of its face, in Al, O₃ at 0.8 Å, Al at 1.7 Å, Al at 2.2 Å", "MoS₂ ends, before relaxing and in one cell of its face, in S, Mo at 1.6 Å"], "other_endings": [], "bonding": "shortest distance across 2.79 Å (S–Al, the film's atom first); contacts within 1.17 times their covalent radii and 0.7 Å of both atoms' shortest: none", "structure": {"cell_A": [[0.0, 8.226, 0.0], [-7.124, -4.113, 0.0], [0.0, 0.0, 53.76]], "symbols": "Al O O O Al Al O O O Al Al O O O Al Al O O O Al Al O O O Al Al O O O Al Al O O O Al Al O O O Al Al O O O Al Al O O O Al Al O O O Al Al O O O Al Al O O O Al Al O O O Al Al O O O Al Al O O O Al Al O O O Al Al O O O Al Al O O O Al Al O O O Al Al O O O Al Al O O O Al Al O O O Al Al O O O Al S Mo S S Mo S S Mo S S Mo S S Mo S S Mo S S Mo S S Mo S S Mo S S Mo S S Mo S S Mo S S Mo S S Mo S S Mo S S Mo S S Mo S S Mo S S Mo S S Mo S S Mo S S Mo S S Mo S S Mo S S Mo S S Mo S S Mo S S Mo S", "substrate_atoms": 120, "positions_from_the_learned_potential_A": [[-4.75, 2.74, 6.85], [-3.95, 1.27, 7.04], [-3.87, 4.17, 7.04], [-1.68, 2.78, 7.04], [-2.37, 1.37, 7.93], [-7.12, 4.11, 8.19], [-3.11, 0.09, 9.19], [-0.9, 1.37, 9.19], [-3.11, 2.65, 9.19], [-4.75, 2.74, 10.06], [-2.37, 1.37, 10.52], [-4.02, 4.0, 11.37], [-6.2, 2.74, 11.37], [-4.02, 1.48, 11.37], [-2.37, 4.11, 12.21], [-4.75, 2.74, 12.69], [-3.1, 2.85, 13.53], [-5.67, 4.11, 13.53], [-0.73, 1.26, 13.53], [-2.37, 1.37, 14.36], [-4.75, 0.0, 14.85], [-1.65, 2.63, 15.68], [-3.83, 1.37, 15.68], [-1.65, 0.11, 15.68], [-4.75, 2.74, 16.52], [-2.37, 1.37, 17.01], [-5.48, 1.48, 17.84], [-3.29, 2.74, 17.84], [-5.48, 4.0, 17.84], [-2.38, 4.11, 18.7], [-4.75, 2.74, 19.17], [-4.01, 1.27, 20.02], [-3.85, 4.12, 20.0], [-1.64, 2.83, 20.0], [-2.37, 1.36, 21.03], [-4.75, 0.01, 21.3], [-3.17, 0.08, 22.18], [-0.86, 1.33, 22.17], [-3.06, 2.7, 22.13], [-4.71, 2.75, 22.54], [-7.12, -1.37, 6.85], [-6.32, -2.84, 7.04], [-6.25, 0.06, 7.04], [-4.05, -1.33, 7.04], [-4.75, 5.48, 7.93], [-2.37, 4.11, 8.19], [-5.49, 4.2, 9.19], [-3.27, 5.48, 9.19], [-5.49, -1.46, 9.19], [-7.12, -1.37, 10.06], [-4.75, -2.74, 10.52], [-6.4, -0.11, 11.37], [-1.45, 2.74, 11.37], [-6.4, -2.63, 11.37], [-4.75, -0.0, 12.21], [-7.12, -1.37, 12.69], [-5.48, -1.26, 13.53], [-0.92, 4.11, 13.53], [-3.1, 5.37, 13.53], [-4.75, 5.48, 14.36], [-7.12, 4.11, 14.85], [-4.02, -1.48, 15.68], [-6.2, -2.74, 15.68], [-4.02, 4.22, 15.68], [-0.0, 2.74, 16.52], [-4.75, 5.48, 17.01], [-0.73, 1.48, 17.84], [-5.67, -1.37, 17.84], [-0.73, 4.0, 17.84], [-4.75, -0.0, 18.71], [-7.12, -1.37, 19.17], [-6.38, -2.84, 20.02], [-6.22, 0.01, 20.02], [-4.02, -1.28, 20.02], [-4.76, -2.74, 21.03], [-0.0, -0.0, 21.31], [-5.55, 4.19, 22.17], [-3.26, 5.41, 22.13], [-5.46, -1.4, 22.18], [-0.01, 2.77, 22.51], [-2.37, -1.37, 6.85], [-1.57, 5.38, 7.04], [-1.5, 0.06, 7.04], [-6.43, 2.78, 7.04], [-7.12, 1.37, 7.93], [-4.75, -0.0, 8.19], [-0.74, 4.2, 9.19], [-5.65, 1.37, 9.19], [-0.74, 6.76, 9.19], [-2.37, 6.85, 10.06], [-0.0, 5.48, 10.52], [-1.65, -0.11, 11.37], [-3.83, -1.37, 11.37], [-1.65, 5.6, 11.37], [-0.0, 8.23, 12.21], [-2.37, 6.85, 12.69], [-0.73, 6.97, 13.53], [-3.29, -0.0, 13.53], [-5.48, 1.26, 13.53], [-0.0, 5.48, 14.36], [-2.37, 4.11, 14.85], [-6.4, 2.63, 15.68], [-1.45, 5.48, 15.68], [-6.4, 0.11, 15.68], [-2.37, 6.85, 16.52], [-7.12, 1.37, 17.01], [-3.1, 5.6, 17.84], [-0.92, 6.85, 17.84], [-3.1, -0.11, 17.84], [-0.0, 0.0, 18.71], [-2.38, -1.37, 19.18], [-1.63, 5.39, 20.0], [-1.47, 0.01, 20.01], [-6.4, 2.84, 20.02], [-7.12, 1.39, 21.03], [-2.37, 4.11, 21.26], [-0.8, 4.23, 22.12], [-5.61, 1.34, 22.18], [-0.73, 6.82, 22.17], [-2.4, 6.82, 22.55], [-1.07, 5.42, 46.91], [-2.77, 6.01, 45.33], [-1.07, 5.42, 43.76], [-2.77, 6.01, 40.71], [-1.07, 5.42, 39.14], [-2.77, 6.0, 37.56], [-1.07, 5.42, 34.42], [-2.77, 6.01, 32.84], [-1.07, 5.42, 31.27], [-2.76, 5.99, 28.24], [-1.06, 5.41, 26.66], [-2.74, 6.05, 25.1], [-6.16, -1.04, 46.91], [-0.73, 3.66, 45.33], [-6.16, -1.04, 43.76], [-0.73, 3.66, 40.71], [-6.16, -1.05, 39.14], [-0.73, 3.65, 37.56], [-6.16, -1.04, 34.42], [-0.74, 3.66, 32.84], [-6.16, -1.04, 31.27], [-0.74, 3.65, 28.25], [-6.15, -1.06, 26.7], [-0.7, 3.61, 25.11], [-2.09, 2.48, 46.91], [-3.78, 3.07, 45.33], [-2.09, 2.48, 43.76], [-3.79, 3.07, 40.71], [-2.09, 2.48, 39.14], [-3.79, 3.07, 37.56], [-2.09, 2.48, 34.42], [-3.79, 3.07, 32.84], [-2.09, 2.48, 31.27], [-3.78, 3.08, 28.24], [-2.1, 2.46, 26.66], [-3.83, 3.05, 25.1], [-4.12, 4.83, 46.91], [-5.82, -2.81, 45.33], [-4.12, 4.83, 43.76], [-5.82, -2.81, 40.71], [-4.13, 4.83, 39.14], [-5.82, -2.81, 37.56], [-4.13, 4.83, 34.42], [-5.82, -2.81, 32.84], [-4.13, 4.83, 31.27], [-5.8, -2.82, 28.27], [-4.13, 4.84, 26.65], [-5.84, -2.81, 25.11], [-0.05, 0.13, 46.91], [-1.75, 0.72, 45.33], [-0.05, 0.13, 43.76], [-1.75, 0.72, 40.71], [-0.06, 0.13, 39.14], [-1.75, 0.72, 37.56], [-0.06, 0.13, 34.42], [-1.75, 0.72, 32.84], [-0.06, 0.13, 31.27], [-1.75, 0.73, 28.27], [-0.05, 0.12, 26.7], [-1.75, 0.7, 25.12], [-3.11, -0.45, 46.91], [-4.8, 0.13, 45.33], [-3.1, -0.45, 43.76], [-4.81, 0.13, 40.71], [-3.11, -0.46, 39.14], [-4.81, 0.13, 37.56], [-3.11, -0.46, 34.42], [-4.81, 0.13, 32.84], [-3.11, -0.46, 31.27], [-4.8, 0.13, 28.29], [-3.1, -0.45, 26.7], [-4.8, 0.12, 25.13], [-5.14, 1.9, 46.91], [-6.84, 2.48, 45.33], [-5.14, 1.9, 43.76], [-6.84, 2.48, 40.71], [-5.14, 1.89, 39.14], [-6.84, 2.48, 37.56], [-5.14, 1.89, 34.42], [-6.84, 2.48, 32.84], [-5.14, 1.9, 31.27], [-6.85, 2.47, 28.27], [-5.15, 1.88, 26.7], [-6.82, 2.48, 25.12]], "relaxed_positions_A": [[-4.75, 2.74, 6.85], [-3.95, 1.27, 7.04], [-3.87, 4.17, 7.04], [-1.68, 2.78, 7.04], [-2.37, 1.37, 7.93], [-7.12, 4.11, 8.19], [-3.11, 0.09, 9.19], [-0.9, 1.37, 9.19], [-3.11, 2.65, 9.19], [-4.75, 2.74, 10.06], [-2.37, 1.37, 10.52], [-4.02, 4.0, 11.37], [-6.2, 2.74, 11.37], [-4.02, 1.48, 11.37], [-2.37, 4.11, 12.21], [-4.75, 2.74, 12.69], [-3.1, 2.85, 13.53], [-5.67, 4.11, 13.53], [-0.73, 1.26, 13.53], [-2.37, 1.37, 14.36], [-4.75, 0.0, 14.85], [-1.65, 2.63, 15.68], [-3.83, 1.37, 15.68], [-1.65, 0.11, 15.68], [-4.75, 2.74, 16.52], [-2.37, 1.37, 17.01], [-5.48, 1.48, 17.84], [-3.29, 2.74, 17.84], [-5.48, 4.0, 17.84], [-2.37, 4.11, 18.68], [-4.75, 2.74, 19.15], [-4.01, 1.27, 20.02], [-3.85, 4.11, 20.01], [-1.63, 2.83, 20.01], [-2.37, 1.36, 21.02], [-4.75, 0.0, 21.29], [-3.18, 0.09, 22.19], [-0.86, 1.32, 22.17], [-3.05, 2.7, 22.15], [-4.72, 2.75, 22.44], [-7.12, -1.37, 6.85], [-6.32, -2.84, 7.04], [-6.25, 0.06, 7.04], [-4.05, -1.33, 7.04], [-4.75, 5.48, 7.93], [-2.37, 4.11, 8.19], [-5.49, 4.2, 9.19], [-3.27, 5.48, 9.19], [-5.49, -1.46, 9.19], [-7.12, -1.37, 10.06], [-4.75, -2.74, 10.52], [-6.4, -0.11, 11.37], [-1.45, 2.74, 11.37], [-6.4, -2.63, 11.37], [-4.75, 0.0, 12.21], [-7.12, -1.37, 12.69], [-5.48, -1.26, 13.53], [-0.92, 4.11, 13.53], [-3.1, 5.37, 13.53], [-4.75, 5.48, 14.36], [-7.12, 4.11, 14.85], [-4.02, -1.48, 15.68], [-6.2, -2.74, 15.68], [-4.02, 4.22, 15.68], [0.0, 2.74, 16.52], [-4.75, 5.48, 17.01], [-0.73, 1.48, 17.84], [-5.67, -1.37, 17.84], [-0.73, 4.0, 17.84], [-4.75, -0.0, 18.69], [-7.12, -1.37, 19.15], [-6.38, -2.83, 20.03], [-6.22, 0.0, 20.03], [-4.02, -1.28, 20.02], [-4.75, -2.74, 21.01], [-0.0, -0.0, 21.29], [-5.55, 4.2, 22.18], [-3.26, 5.4, 22.15], [-5.45, -1.4, 22.19], [-0.01, 2.76, 22.38], [-2.37, -1.37, 6.85], [-1.57, 5.38, 7.04], [-1.5, 0.06, 7.04], [-6.43, 2.78, 7.04], [-7.12, 1.37, 7.93], [-4.75, -0.0, 8.19], [-0.74, 4.2, 9.19], [-5.65, 1.37, 9.19], [-0.74, 6.76, 9.19], [-2.37, 6.85, 10.06], [-0.0, 5.48, 10.52], [-1.65, -0.11, 11.37], [-3.83, -1.37, 11.37], [-1.65, 5.6, 11.37], [0.0, 8.23, 12.21], [-2.37, 6.85, 12.69], [-0.73, 6.97, 13.53], [-3.29, 0.0, 13.53], [-5.48, 1.26, 13.53], [0.0, 5.48, 14.36], [-2.37, 4.11, 14.85], [-6.4, 2.63, 15.68], [-1.45, 5.48, 15.68], [-6.4, 0.11, 15.68], [-2.37, 6.85, 16.52], [-7.12, 1.37, 17.01], [-3.1, 5.6, 17.84], [-0.92, 6.85, 17.84], [-3.1, -0.11, 17.84], [-0.0, -0.0, 18.69], [-2.38, -1.37, 19.15], [-1.64, 5.39, 20.01], [-1.47, 0.01, 20.02], [-6.39, 2.84, 20.02], [-7.12, 1.38, 21.02], [-2.38, 4.11, 21.25], [-0.81, 4.23, 22.14], [-5.61, 1.32, 22.19], [-0.72, 6.82, 22.17], [-2.4, 6.83, 22.45], [-1.07, 5.42, 47.03], [-2.77, 6.0, 45.46], [-1.07, 5.42, 43.88], [-2.77, 6.0, 40.84], [-1.07, 5.41, 39.26], [-2.77, 6.0, 37.69], [-1.07, 5.41, 34.54], [-2.77, 6.0, 32.96], [-1.07, 5.41, 31.39], [-2.76, 5.99, 28.25], [-1.06, 5.41, 26.67], [-2.75, 6.04, 25.1], [-6.16, -1.05, 47.03], [-0.73, 3.65, 45.46], [-6.16, -1.05, 43.88], [-0.73, 3.65, 40.84], [-6.16, -1.05, 39.26], [-0.73, 3.65, 37.69], [-6.16, -1.05, 34.54], [-0.73, 3.65, 32.96], [-6.16, -1.05, 31.39], [-0.74, 3.65, 28.26], [-6.15, -1.06, 26.7], [-0.71, 3.62, 25.11], [-2.09, 2.48, 47.03], [-3.78, 3.06, 45.46], [-2.09, 2.48, 43.88], [-3.79, 3.06, 40.84], [-2.09, 2.47, 39.26], [-3.79, 3.06, 37.69], [-2.09, 2.48, 34.54], [-3.79, 3.06, 32.96], [-2.09, 2.48, 31.39], [-3.79, 3.07, 28.25], [-2.09, 2.47, 26.67], [-3.82, 3.05, 25.1], [-4.12, 4.83, 47.03], [-5.82, -2.81, 45.46], [-4.12, 4.83, 43.88], [-5.82, -2.81, 40.84], [-4.13, 4.82, 39.26], [-5.82, -2.81, 37.69], [-4.13, 4.83, 34.54], [-5.82, -2.81, 32.96], [-4.13, 4.83, 31.39], [-5.81, -2.82, 28.27], [-4.13, 4.83, 26.66], [-5.84, -2.81, 25.11], [-0.05, 0.13, 47.03], [-1.75, 0.71, 45.46], [-0.05, 0.13, 43.88], [-1.75, 0.71, 40.84], [-0.06, 0.12, 39.26], [-1.75, 0.71, 37.69], [-0.06, 0.13, 34.54], [-1.75, 0.71, 32.96], [-0.06, 0.13, 31.39], [-1.75, 0.72, 28.27], [-0.05, 0.13, 26.69], [-1.75, 0.7, 25.11], [-3.11, -0.46, 47.03], [-4.8, 0.13, 45.46], [-3.1, -0.46, 43.88], [-4.8, 0.12, 40.84], [-3.11, -0.46, 39.26], [-4.8, 0.12, 37.69], [-3.11, -0.46, 34.54], [-4.81, 0.13, 32.96], [-3.11, -0.46, 31.39], [-4.8, 0.12, 28.29], [-3.11, -0.45, 26.7], [-4.8, 0.12, 25.13], [-5.14, 1.89, 47.03], [-6.84, 2.48, 45.46], [-5.14, 1.89, 43.88], [-6.84, 2.48, 40.84], [-5.14, 1.89, 39.26], [-6.84, 2.47, 37.69], [-5.14, 1.89, 34.54], [-6.84, 2.48, 32.96], [-5.14, 1.89, 31.39], [-6.85, 2.47, 28.27], [-5.15, 1.88, 26.7], [-6.83, 2.48, 25.11]], "largest_force_eV_per_A": 0.029}, "run_times": ["structure search with the learned potential PET-MAD and D3 (204 atoms): 409 s on 16 vCPUs (AMD EPYC).", "r²SCAN+rVV10 potentials and edges of a bulk crystal in our DFT code, 2 runs (6 to 10 atoms): 5 to 8 s each on 16 vCPUs (AMD EPYC, Intel Xeon).", "HSE06 band edges of a bulk crystal in our DFT code, 2 runs (6 to 10 atoms): 6 to 20 s each on 16 vCPUs (AMD EPYC, Intel Xeon).", "r²SCAN+rVV10 relaxation of a slab in our DFT code, 3 runs (84 to 204 atoms): 27 to 622 s each on 16 vCPUs (AMD EPYC).", "r²SCAN+rVV10 single point of a slab in our DFT code, 3 runs (84 to 204 atoms): 50 to 524 s each on 16 vCPUs (AMD EPYC)."]}